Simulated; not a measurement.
{"series": "Adsorption of CO on hydroxylated Al₂O₃", "what_changes": "its form and face", "about": "These values are gathered from the members' own records, and the series may have further members that aren't given here. A pair of members is compared in the methods that have both. The methods disagree on it if two put it in opposite orders, each by more than any stated margin, and it's otherwise too close to tell if one is within that margin. Signs are counted likewise. A percentage is null where the mean size is within the margin. Agreement between methods doesn't show that they're right.", "quantities": [{"quantity": "adsorption energy, in eV", "methods_and_checks": ["Plane-wave PAW DFT, with one adsorbate in a periodic slab's cell. A learned potential proposed the poses, r²SCAN+rVV10 relaxed the best, and the other functionals took its lowest structure, which they relaxed again on metals and left as it was elsewhere, so another form may be lower in them. Each value is for the lowest structure found in which the adsorbate stays whole, counted from the clean slab and the free adsorbate, and is negative for binding. A member that reacted in every start, or in effect in its lowest structure, is missing. Reactions weren't searched for and no barrier was calculated, so a member with no remark on a lower product may be only metastable too. Members can also differ in their cell, as each one's coverage shows, and unlike surfaces in their slab's thickness and in how fully they're ended."], "members": [{"member": "hydroxylated α-Al₂O₃(0001), with 15.3 bridging OH per nm²", "note": "0.7 per nm²; no bond to the surface; its class is unchecked against measurements", "r²SCAN+rVV10": -0.23, "rev-vdW-DF2": -0.2, "RPBE-D3": -0.24, "HSE06-D3": -0.24, "ωB97M-V": -0.21}, {"member": "hydroxylated α-Al₂O₃(1-102), with 4.1 terminal OH and 4.1 bridging OH per nm²", "note": "0.8 per nm²; C bonded to the surface's Al at 2.18 Å; counted from a metastable form of the clean slab; its class is unchecked against measurements", "r²SCAN+rVV10": -0.83, "rev-vdW-DF2": -0.69, "RPBE-D3": -0.63, "HSE06-D3": -0.76, "ωB97M-V": -0.72}, {"member": "amorphous Al₂O₃ with 7.2 OH per nm²", "note": "0.9 per nm²; C bonded to the surface's Al at 2.26 Å; counted from a metastable form of the clean slab; its class is unchecked against measurements", "r²SCAN+rVV10": -0.4, "rev-vdW-DF2": -0.35, "RPBE-D3": -0.31, "HSE06-D3": -0.37, "ωB97M-V": -0.33}], "agreement": {"margin": 0.05, "all methods": {"on_each_member's_sign": {"agree": 3, "disagree": 0}, "on_each_pair's_order": {"agree": 3, "disagree": 0}}, "rev-vdW-DF2 against r²SCAN+rVV10": {"on_each_member's_sign": {"agree": 3, "disagree": 0}, "on_each_pair's_order": {"agree": 3, "disagree": 0}, "mean_difference": 0.0733, "mean_absolute_difference_as_percent_of_the_mean_size": 15.1, "mean_absolute_difference_in_changes_between_members_as_percent_of_their_mean_size": 18.3}, "RPBE-D3 against r²SCAN+rVV10": {"on_each_member's_sign": {"agree": 3, "disagree": 0}, "on_each_pair's_order": {"agree": 3, "disagree": 0}, "mean_difference": 0.0933, "mean_absolute_difference_as_percent_of_the_mean_size": 20.5, "mean_absolute_difference_in_changes_between_members_as_percent_of_their_mean_size": 35.0}, "HSE06-D3 against r²SCAN+rVV10": {"on_each_member's_sign": {"agree": 3, "disagree": 0}, "on_each_pair's_order": {"agree": 3, "disagree": 0}, "mean_difference": 0.03, "mean_absolute_difference_as_percent_of_the_mean_size": 7.5, "mean_absolute_difference_in_changes_between_members_as_percent_of_their_mean_size": 13.3}, "ωB97M-V against r²SCAN+rVV10": {"on_each_member's_sign": {"agree": 3, "disagree": 0}, "on_each_pair's_order": {"agree": 3, "disagree": 0}, "mean_difference": 0.0667, "mean_absolute_difference_as_percent_of_the_mean_size": 13.7, "mean_absolute_difference_in_changes_between_members_as_percent_of_their_mean_size": 15.0}}}]}